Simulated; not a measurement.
{"formula": "Sr2YBiO6", "space_group": "C2/m", "property": "orbital make-up of the electronic states", "method": {"name": "r²SCAN, with Löwdin's projections of the states", "program": "our DFT code", "known_error": "In our tests on 61 crystals, our DFT code and VASP agreed within 0.05 eV on a centre and 1 point on a share nine times in ten, but another choice of orbitals often changes a share by 10 to 60% of itself, and typically moves a centre by 0.1 eV, or by 0.3 for an early metal's d and 0.7 for a metal's p."}, "notes": ["Our DFT code projects the states on free atoms' orbitals, made orthogonal by Löwdin's method, and our own script averages over energy, so counts and shares are approximate.", "A shell's centre is the mean energy of the middle 80% of its filled states, over all its element's atoms, and its marks are the means around their 10% and 90% points. Its count includes its share of the bonds, so a formally empty shell has one too.", "What a shell has below the lowest energy that is counted, as in the 2s bands of N, O and F, is left out, so its count can be short.", "Energies are from the valence-band top, and states are counted down to −12 eV, or −17 for Bi 6s. A shell may have gaps between its marks, so its centre is a mean and needn't be a level. Weight in a distant band can pull a mark far out, and the centre too.", "The shares of the highest filled and the lowest empty state are means over any states that are degenerate with them. Those within 0.3 eV can differ, since a flatter band nearby can outweigh that state.", "The rest of the states lies in shells that aren't named, such as most elements' outer s, or in no orbital, as between the atoms. Most metals' empty p shells aren't projected on, so their neighbours' counts and shares take in part of that weight.", "The empty d shell of Sr is projected on for the shares, and not for the counts.", "The d shells of Sr and Y are wide enough to take in part of the neighbours' states, so their weight in the filled states can be too high.", "These states are calculated without spin–orbit coupling, which would split Bi 6p.", "The remaining notes are on the crystal's structure and ground state.", "The gap in r²SCAN is typically 20 to 30% too narrow, by our tests."], "values": {"filled_shells": {"Y 4d": {"electrons_per_atom": 1.3, "centre_eV": -2.0, "lower_mark_eV": -3.7, "upper_mark_eV": -0.9}, "Bi 6s": {"electrons_per_atom": 1.0, "centre_eV": -8.05, "lower_mark_eV": -8.8, "upper_mark_eV": -7.9}, "Bi 6p": {"electrons_per_atom": 1.1, "centre_eV": -3.48, "lower_mark_eV": -3.8, "upper_mark_eV": -2.9}, "O 2p": {"electrons_per_atom": 5.1, "centre_eV": -1.33, "lower_mark_eV": -3.4, "upper_mark_eV": -0.3}}, "shares_within_0.3_eV_of_the_valence_band_top_percent": {"O 2p": 95, "Sr 4d": 2, "Y 4d": 1, "the rest": 2}, "shares_within_0.3_eV_of_the_conduction_band_bottom_percent": {"O 2p": 41, "Bi 6s": 33, "Y 4d": 17, "Sr 4d": 2, "the rest": 8}, "shares_of_the_highest_filled_state_percent": {"O 2p": 96, "Sr 4d": 1, "the rest": 2}, "shares_of_the_lowest_empty_state_percent": {"O 2p": 37, "Bi 6s": 33, "Y 4d": 20, "Sr 4d": 2, "the rest": 8}}, "structure": {"cell": {"a": 10.239, "b": 5.957, "c": 5.975, "beta": 125.04}, "sites": [["Sr", "4i", 0.248, 0, 0.7317], ["Y", "2a", 0, 0, 0], ["Bi", "2d", 0, 0.5, 0.5], ["O", "4i", 0.2596, 0, 0.1621], ["O", "8j", 0.0553, 0.2552, 0.3148]], "relaxed_in": "r²SCAN", "starting_structure": "a guess, made by putting other elements into a known structure and scaling its cell"}, "ground_state": {"method": "r²SCAN", "program": "our DFT code", "energy_above_hull_meV_per_atom": 13, "magnetic_order": "none"}, "notes_on_the_results": {"notes": ["The remaining notes are on the crystal's structure and ground state.", "The crystal lies 13 meV per atom above another structure of this formula, one built by analogy with a form of Sr₂DyBiO₆, in space group P2_1/c."]}, "run_times": {"this_property": ["Our DFT code, r²SCAN single point with density of states, 2 runs (10 atoms, 6×6×6 k-mesh, 13×13×13 k-mesh for the density of states): 38 to 47 s each on 16 vCPUs (Intel Xeon).", "Of these, the runs added for the analysis of the shells (methods run: r²SCAN) used 13 vCPU-minutes.", "Of these, the runs added for the analysis of the band edges (methods run: r²SCAN) used 10 vCPU-minutes.", "A calculation may also rest on runs that weren't added for it."]}}